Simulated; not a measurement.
{"series": "The cleavage of fcc crystals on (1 1 1), with Zr on their sites, 1 in 4 cells", "what_changes": "the crystal", "about": "These values are gathered from the members' own records, and the series may have further members that aren't given here. A pair of members is compared in the methods that have both. The methods disagree on it if two put it in opposite orders, each by more than any stated margin, and it's otherwise too close to tell if one is within that margin. Signs are counted likewise. A percentage is null where the mean size is within the margin. Agreement between methods doesn't show that they're right.", "quantities": [{"quantity": "the change in the relaxed work of separation, in eV for each guest", "methods_and_checks": ["The work of separation is the energy to part the crystal at a cut, per unit area, and so is the sum of the two new faces' energies. The rigid one moves the two sides apart with no atom relaxed, and the traction is its slope with the opening. The relaxed work's change for each guest is the guest's energy on the new face less that in the crystal, which is the segregation energy in Rice and Wang's theory of embrittlement. A negative one weakens the crystal. The number of guests is fixed, as in a fast fracture, and every cell is neutral. r²SCAN relaxed a member in VASP 6.6.1 (a patched build), and any other functional is a single point on its structures, strained to its own lattice but for HSE06 and r²SCAN+rVV10. On the cases calculated so far, the main method missed its check against published measurements, most of them taken from abstracts or at second hand: against solutes' measured enthalpies of segregation to elements' surfaces, the sign was right in 63 of 69. The size was off by 85% (0.33 eV) at the median of 30, and typically 1.7 times the measured one, and the order was right in 87% of the pairs whose measurements differ by over 30%."], "members": [{"member": "Al", "r2SCAN": 0.19, "PBEsol": 0.34, "RPBE": 0.26, "r2SCAN+rVV10": 0.22}, {"member": "Cu", "r2SCAN": -0.92, "PBEsol": -0.78, "RPBE": -0.37, "r2SCAN+rVV10": -0.95}, {"member": "Rh", "note": "From either of two starts, a single point for PBEsol's value kept under half the moments of the state that it repeats, so it may be another magnetic state's. From either of two starts, a single point for RPBE's value kept under half the moments of the state that it repeats, so it may be another magnetic state's. r²SCAN gave the host's atoms at the faces moments of up to 0.5 μB, though the crystal isn't a magnet. It tends to overstate metals' magnetism.", "r2SCAN": -0.12, "PBEsol": -0.22, "RPBE": 0.0, "r2SCAN+rVV10": -0.19}, {"member": "Ir", "r2SCAN": -0.35, "PBEsol": -0.37, "RPBE": -0.22, "r2SCAN+rVV10": -0.42}], "agreement": {"margin": 0.03, "all methods": {"on_each_member's_sign": {"agree": 3, "disagree": 0, "too_close_to_tell": 1}, "on_each_pair's_order": {"agree": 6, "disagree": 0}}, "PBEsol against r2SCAN": {"on_each_member's_sign": {"agree": 4, "disagree": 0}, "on_each_pair's_order": {"agree": 6, "disagree": 0}, "mean_difference": 0.0425, "mean_absolute_difference_as_percent_of_the_mean_size": 25.9, "mean_absolute_difference_in_changes_between_members_as_percent_of_their_mean_size": 25.6}, "RPBE against r2SCAN": {"on_each_member's_sign": {"agree": 3, "disagree": 0, "too_close_to_tell": 1}, "on_each_pair's_order": {"agree": 6, "disagree": 0}, "mean_difference": 0.217, "mean_absolute_difference_as_percent_of_the_mean_size": 55.1, "mean_absolute_difference_in_changes_between_members_as_percent_of_their_mean_size": 40.7}, "r2SCAN+rVV10 against r2SCAN": {"on_each_member's_sign": {"agree": 4, "disagree": 0}, "on_each_pair's_order": {"agree": 6, "disagree": 0}, "mean_difference": -0.035, "mean_absolute_difference_as_percent_of_the_mean_size": 12.7, "mean_absolute_difference_in_changes_between_members_as_percent_of_their_mean_size": 9.6}}}, {"quantity": "the change in the peak of the rigid traction, in per cent", "methods_and_checks": ["The work of separation is the energy to part the crystal at a cut, per unit area, and so is the sum of the two new faces' energies. The rigid one moves the two sides apart with no atom relaxed, and the traction is its slope with the opening. The relaxed work's change for each guest is the guest's energy on the new face less that in the crystal, which is the segregation energy in Rice and Wang's theory of embrittlement. A negative one weakens the crystal. The number of guests is fixed, as in a fast fracture, and every cell is neutral. r²SCAN relaxed a member in VASP 6.6.1 (a patched build), and any other functional is a single point on its structures, strained to its own lattice but for HSE06 and r²SCAN+rVV10. On the cases calculated so far, the main method missed its check against published measurements, most of them taken from abstracts or at second hand: against solutes' measured enthalpies of segregation to elements' surfaces, the sign was right in 63 of 69. The size was off by 85% (0.33 eV) at the median of 30, and typically 1.7 times the measured one, and the order was right in 87% of the pairs whose measurements differ by over 30%."], "members": [{"member": "Al", "r2SCAN": 3.9, "PBEsol": 15.5, "RPBE": 12.4, "r2SCAN+rVV10": 4.7}, {"member": "Cu", "r2SCAN": -11.3, "PBEsol": -10.1, "RPBE": -6.8, "r2SCAN+rVV10": -10.5}, {"member": "Rh", "note": "From either of two starts, a single point for PBEsol's value kept under half the moments of the state that it repeats, so it may be another magnetic state's. From either of two starts, a single point for RPBE's value kept under half the moments of the state that it repeats, so it may be another magnetic state's. r²SCAN gave the host's atoms at the faces moments of up to 0.5 μB, though the crystal isn't a magnet. It tends to overstate metals' magnetism.", "r2SCAN": -5.6, "PBEsol": -7.1, "RPBE": -5.6, "r2SCAN+rVV10": -5.7}, {"member": "Ir", "r2SCAN": -6.0, "PBEsol": -6.3, "RPBE": -5.9, "r2SCAN+rVV10": -5.9}], "agreement": {"margin": 1.0, "all methods": {"on_each_member's_sign": {"agree": 4, "disagree": 0}, "on_each_pair's_order": {"agree": 4, "disagree": 0, "too_close_to_tell": 2}}, "PBEsol against r2SCAN": {"on_each_member's_sign": {"agree": 4, "disagree": 0}, "on_each_pair's_order": {"agree": 5, "disagree": 0, "too_close_to_tell": 1}, "mean_difference": 2.75, "mean_absolute_difference_as_percent_of_the_mean_size": 54.5, "mean_absolute_difference_in_changes_between_members_as_percent_of_their_mean_size": 88.7}, "RPBE against r2SCAN": {"on_each_member's_sign": {"agree": 4, "disagree": 0}, "on_each_pair's_order": {"agree": 4, "disagree": 0, "too_close_to_tell": 2}, "mean_difference": 3.28, "mean_absolute_difference_as_percent_of_the_mean_size": 48.9, "mean_absolute_difference_in_changes_between_members_as_percent_of_their_mean_size": 65.0}, "r2SCAN+rVV10 against r2SCAN": {"on_each_member's_sign": {"agree": 4, "disagree": 0}, "on_each_pair's_order": {"agree": 5, "disagree": 0, "too_close_to_tell": 1}, "mean_difference": 0.4, "mean_absolute_difference_as_percent_of_the_mean_size": 6.7, "mean_absolute_difference_in_changes_between_members_as_percent_of_their_mean_size": 7.4}}}]}